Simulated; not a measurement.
{"property": "energy of slip along a plane", "host": "SiC", "host_structure": "zinc-blende", "slip": "slip by 1/6[1 1 -2] on (1 1 1), in the glide set", "condition": "+3% of normal strain", "series": ["The slip by 1/6[1 1 -2] on (1 1 1), in the glide set in zinc-blende SiC, by normal strain"], "definition": "It's the generalised stacking-fault energy: the excess over the perfect crystal, for each unit of area, as the crystal above a plane slips on that below. Its highest value is the unstable fault energy, and isn't a dislocation's Peierls barrier. On the straight path the atoms and the cell relax only along the normal. No atom relaxes along the vector, and the plane keeps its smallest cell, so a lower route may exist. The strain lies along the normal, with the plane's lattice held. Every functional's energy is at r²SCAN's constant normal stress, and counts the work done against that, which is most of the strain's effect, so their agreement on it says little.", "method": "r²SCAN, with plane waves and PAW, in a leaning periodic cell of 16 atoms with no vacuum, and one slip plane in its 21 Å. The learned potential PET-MAD mapped 77 shifts, up to 0.6 Å to either side of the straight path, in the unstrained neutral crystal. It found no route over 4% lower, and r²SCAN's top fell by under 2% when it was shaken and freed sideways. The plane waves faded out smoothly about a cutoff of 390 eV, with Gaussian smearing of 0.05 eV, and energies are taken to zero width. It was relaxed on 9×9×1 k-points, and its energy is on 15×15×1. The DFT code's search for lower electronic states ran on each final structure, and included magnetic ones. HSE06, PBEsol and LDA repeated the highest points and the end as single points on r²SCAN's structures, at 390, 390 and 390 eV. The structures were scaled by 1.000 for PBEsol and 0.994 for LDA, which brings the pure host to that functional's own volume. HSE06 took the coarser mesh, and its energies add r²SCAN's change from that to the finer one. There is no spin–orbit coupling, and no vibration or temperature. Neighbours are listed out to 2.30 Å, or to 1.22 times the nearest one's distance if that is more.", "known_errors": "The energy of slip hasn't been checked against measurements. Cells half as long again moved six curves' tops by 0.3% on average. A search on a wider grid, with about four times the points, found no lower unbroken path for any of 20 curves drawn at random. The effect of strain or of carriers hasn't been checked against measurements.", "geometry_r2SCAN": {"vector_in_the_printed_cells_ang": [1.54, 0.889, 0.0], "its_length_ang": 1.778, "gap_between_the_atomic_planes_ang": 0.658}, "straight_path": {"highest_energy_mJ_per_m2": {"r2SCAN": 2868, "HSE06": 2945, "PBEsol": 2687, "LDA": 2784}, "agreement": "The methods agree on the sign. They span 258, or 9% of their mean size.", "its_share_of_the_vector": 0.5, "steepest_slope_r2SCAN_GPa": 51.78, "curve_r2SCAN": {"share_of_the_vector": [0.1, 0.2, 0.3, 0.4, 0.5, 0.6, 0.7, 0.8, 0.9, 1.0], "energy_mJ_per_m2": [419, 1285, 2129, 2680, 2868, 2679, 2118, 1272, 408, -10.0], "restoring_stress_GPa": [41.41, 51.59, 40.46, 21.33, 0.08, -21.52, -41.13, -51.47, -41.29, 0.0], "expansion_along_the_normal_ang": [0.01, 0.04, 0.08, 0.1, 0.12, 0.11, 0.08, 0.06, 0.03, 0.02], "gap_on_the_mesh_eV": [1.26, 0.46, 0.0, 0.0, 0.0, 0.0, 0.01, 0.6, 1.4, 1.88], "shortest_distance_across_the_plane_ang": ["C–Si 1.83", "C–Si 1.79", "C–Si 1.77", "C–Si 1.76", "C–Si 1.76", "C–Si 1.76", "C–Si 1.77", "C–Si 1.79", "C–Si 1.83", "C–Si 1.90"]}, "at_the_highest_point_r2SCAN": {"on_the_coarser_mesh_mJ_per_m2": 2879, "nearest_inequivalent_atoms": [{"element": "C", "height_ang": -2.98, "neighbours_ang": "3 Si at 1.897, 1 Si at 1.929", "bader_charge_e": -2.85}, {"element": "Si", "height_ang": -2.32, "neighbours_ang": "4 C at 1.897", "bader_charge_e": 2.87}, {"element": "C", "height_ang": -0.42, "neighbours_ang": "2 Si at 1.758, 1 Si at 1.899", "bader_charge_e": -2.75}, {"element": "Si", "height_ang": 0.42, "neighbours_ang": "2 C at 1.758, 1 C at 1.904", "bader_charge_e": 2.76}, {"element": "C", "height_ang": 2.33, "neighbours_ang": "3 Si at 1.898, 1 Si at 1.904", "bader_charge_e": -2.87}, {"element": "Si", "height_ang": 2.99, "neighbours_ang": "3 C at 1.898, 1 C at 1.920", "bader_charge_e": 2.86}], "cell_ang": [[3.08, 0.0, 0.0], [1.54, 2.668, 0.0], [-0.77, -0.445, 20.84]], "atoms_ang": ["Si 1.540 0.889 0.327", "C 1.540 0.889 2.254", "Si 3.080 1.779 2.916", "C 3.080 1.779 4.844", "Si 0.000 0.000 5.505", "C 0.000 0.000 7.434", "Si 1.540 0.889 8.094", "C 1.540 0.889 9.993", "Si 3.851 2.223 10.840", "C 3.851 2.223 12.744", "Si 0.770 0.445 13.406", "C 0.770 0.445 15.326", "Si 2.310 1.334 15.992", "C 2.310 1.334 17.915", "Si 3.851 2.223 18.579", "C 3.851 2.223 20.505"]}}, "energy_at_the_straight_path's_end_mJ_per_m2": {"r2SCAN": -10.0, "HSE06": -15.9, "PBEsol": -26.7, "LDA": -25.6}, "perfect_crystal_r2SCAN": {"space_group": "F-43m (216)", "unstrained_cell_to_which_the_indices_refer": {"a_ang": 4.356, "b_ang": 4.356, "c_ang": 4.356, "alpha": 90.0, "beta": 90.0, "gamma": 90.0}, "bulk_modulus_at_fixed_shape_and_sites_GPa": 227, "unstrained_gap_eV": 1.72, "stress_xx_yy_zz_GPa_tension_positive": [1.3, 1.3, 15.9], "atoms": [{"element": "Si", "neighbours_ang": "3 C at 1.896, 1 C at 1.933", "bader_charge_e": 2.86}, {"element": "C", "neighbours_ang": "3 Si at 1.896, 1 Si at 1.933", "bader_charge_e": -2.86}]}, "run_times": ["r²SCAN relaxation of the perfect crystal, in the DFT code (2 atoms): 8 s on 8 vCPUs (AMD EPYC).", "a search of paths of slip on the learned potential PET-MAD (10 atoms): 20 s on 16 vCPUs (AMD EPYC).", "r²SCAN single points of the perfect crystal, in the DFT code (16 atoms): 61 s on 8 vCPUs (Intel Xeon).", "r²SCAN relaxations and single points along a slip, in the DFT code, 2 runs (16 atoms): 191 to 245 s each on 16 vCPUs (Intel Xeon).", "HSE06 single points on r²SCAN's structures, in the DFT code (16 atoms): 80 s on 16 vCPUs (Intel Xeon).", "PBEsol search for the perfect crystal's volume, in the DFT code (2 atoms): 3 s on 8 vCPUs (AMD EPYC).", "PBEsol single points on r²SCAN's structures, in the DFT code (16 atoms): 24 s on 16 vCPUs (Intel Xeon).", "LDA search for the perfect crystal's volume, in the DFT code (2 atoms): 4 s on 8 vCPUs (AMD EPYC).", "LDA single points on r²SCAN's structures, in the DFT code (16 atoms): 19 s on 16 vCPUs (AMD EPYC)."]}